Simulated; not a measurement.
{"reaction": "TiF4 + CH3OH → Ti(CH3O)F3 + HF", "what": "Protolysis in the gas: the CH3O of CH3OH takes the place of F on Ti, and that leaves with its H.", "about": "One reaction of two uncharged molecules in the gas. The first is a precursor for atomic layer or chemical vapour deposition, a fragment of one or the product of its earlier exchanges, and the other a co-reactant, etchant, by-product or radical that it may meet. Such reactions run where doses overlap, and are only analogues of those on a surface. The reaction was listed by rule, so the same pair may react faster in another way, and its molecules may never have been made. Each is taken as a monomer, though some, such as BH3 and many of Al's, dimerise. Formulas show which atoms are joined, and no multiple bonds.", "method": {"program": "PySCF 2.15.1, in Gaussian basis sets with density fitting. Elements beyond Kr have scalar-relativistic core potentials, and lighter ones no relativity.", "search": "The learned potential OrbMol-v2 searched each molecule's shapes, conformers and spins. It sought the path from random guesses with the bonds half made, and by drawing the free molecules together, and followed each saddle down on both sides. Isomers of one complex are taken to interconvert freely.", "structures": "The lowest few forms of each molecule and the lowest path's saddles were relaxed in ωB97X-D3(BJ), in def2-TZVP with def2-SVP on C and H. So were that path's intermediates, and the reactants' complex and the deepest one where the potential binds them by over 34 kJ/mol, in one whole spin. That functional also gave the harmonic vibrations (by finite differences), the dipoles, the Mayer bond orders and the Hirshfeld charges, whose free atoms are spherical, spin-restricted Hartree–Fock ones.", "energies": "Single points on those structures in def2-TZVPD, with no counterpoise correction. ωB97M-V is the main method, and each molecule has the spin that is lowest in it. Open shells are unrestricted, and so is a singlet saddle, pair's complex or molecule with a partly filled d shell, where ωB97X-D3(BJ) finds that lower. Those states were tested for stability only in that functional, from which the others start. The d⁰ molecules of Cr, Ru and Os were tested too, unless a doubt says otherwise, but are taken as open shells only where all four functionals prefer that by 8 kJ/mol or more, since exact exchange favours it. Other singlet molecules are restricted and untested. r²SCAN has no exact exchange, and usually puts barriers too low. Spin–orbit coupling is left out, but for the levels of free O, OH and halogen atoms, which are from separate first-order PBE0 runs in our DFT code.", "CCSD(T)": "On restricted Hartree–Fock orbitals with a frozen core, in def2-TZVPP, plus MP2's change on going to def2-QZVPP. It isn't extrapolated to a complete basis. Transition metals' outer s and p shells, and the d shells of Ga to Br and In to I, are correlated in these valence bases with no counterpoise correction, which overbinds their saddles and complexes (by up to 26 kJ/mol, or 39%, in a few tests in MP2).", "thermal_terms": "Ideal gases at 1 bar, of rigid rotors with unscaled harmonic vibrations, each in one conformer. The entropy of modes under about 100 cm⁻¹ is damped by Grimme's formula. All the methods share these terms.", "rates": "Transition-state theory from the free reactants over each saddle, with Eckart's tunnelling. That is in series with their meeting, as hard spheres 5 Å across, and with the products' parting, by detailed balance with such a meeting (or for a single product, with its falling apart at kT/h). They're forward rates, in the limit of high pressure, with any complex in a steady state. An error of 10 kJ/mol changes one eightfold at 300 °C. The shared entropies' error can be tenfold too, and isn't in the spread."}, "known_errors": ["Against measurements on small molecules, ωB97M-V missed three of our five marks. Its reaction enthalpies are off by 7 kJ/mol on average (8%) in 27 cases with no transition metal, which passed, and by 20 (24%) in 14 with one, which missed. Its 16 rates of abstraction are off threefold on average, which passed. Its 12 other rates are off twentyfold, and their changes between like cases by 106%, which missed. The worst are its only two of transition metals: Ti(NMe2)4 with NH3 is ten million times too slow, for no known reason, and Fe(CO)4 with H2, which changes spin, 20,000 times too fast. Its 20 activation energies are off by 7 kJ/mol (42%), which missed. In that order CCSD(T), which lacks that Ti case, is off by 6%, 16%, elevenfold, eightfold and 21%. Four more cases have no calculated rate. Nearly all the rates are of silanes and germanes, and none is of Mo, W, Ru, Rh or Ir, nor of an exchange between centres, a silylation, an addition to an oxo or a transfer of O.", "In 47 random cases with a rate, most of them small, a separate search from other random starts gave one over ten times higher in 1 (2%), by 300,000 times, and over ten times lower in 2.", "DFT refines only the potential's lowest saddle for a stage, unless that fails. "], "molecules": {"TiF4": {"spin": "singlet", "reacting_bonds": ["Ti–F 1.74 Å, order 0.98"], "dipole_D": 0.0, "symmetry_number": 12}, "CH3OH": {"spin": "singlet", "reacting_bonds": ["H–O 0.96 Å, order 0.98"], "dipole_D": 1.78, "symmetry_number": 1}, "Ti(CH3O)F3": {"spin": "singlet", "reacting_bonds": ["Ti–O 1.73 Å, order 1.05"], "dipole_D": 3.62, "symmetry_number": 3}, "HF": {"spin": "singlet", "reacting_bonds": ["H–F 0.93 Å, order 0.97"], "dipole_D": 1.9, "symmetry_number": 1}}, "reaction_enthalpy_at_298_K_kJ_mol": {"ωB97M-V": 20.8, "PW6B95-D3(BJ)": 15.5, "PBE0-D3(BJ)": 17.7, "r²SCAN-D4": 22.5, "CCSD(T)": 10.2, "range": "12.3 kJ/mol, 71% of their mean size", "signs": "agree"}, "of_which_zero_point_kJ_mol": -7.0, "reaction_entropy_at_298_K_J_mol_K": 1.4, "ωB97M-V_reaction_free_energy_at_1_bar_kJ_mol": {"100 °C": 21.2, "200 °C": 22.2, "300 °C": 23.2, "400 °C": 24.3}, "paths": [{"whole_spin": "singlet", "tries": 192, "path": "The lowest found. A lower one may exist.", "stages": [{"saddle_between": "the reactants' complex and the products' complex, by descents in DFT", "imaginary_mode_cm-1": "592i", "enthalpy_over_the_free_reactants_at_298_K_kJ_mol": {"ωB97M-V": 17.5, "PW6B95-D3(BJ)": 19.1, "PBE0-D3(BJ)": 15.0, "r²SCAN-D4": 6.4, "CCSD(T)": 9.5, "range": "12.7 kJ/mol, 94% of their mean size", "signs": "agree"}, "of_which_zero_point_kJ_mol": -4.6, "entropy_at_298_K_J_mol_K": -148.5, "parting": ["Ti–F 2.10 Å, order 0.43", "H–O 1.23 Å, order 0.41"], "forming": ["Ti–O 1.92 Å, order 0.68", "H–F 1.13 Å, order 0.51"], "charge_on_the_first_reactants_atoms_e": -0.12, "structure_Å": "Ti 0.00 0.00 0.00; F -0.12 1.42 1.01; F -2.09 -0.21 0.02; F 0.21 -1.48 0.89; F 1.58 0.24 -0.72; C -0.47 0.30 -3.08; H 0.63 0.38 -3.15; H -0.83 -0.48 -3.76; H -0.92 1.27 -3.34; O -0.81 -0.05 -1.74; H -1.84 -0.14 -1.08"}], "lowest_complexes_found": [{"what": "the reactants' complex", "enthalpy_over_the_free_reactants_at_298_K_kJ_mol": {"ωB97M-V": -59.7, "PW6B95-D3(BJ)": -56.5, "PBE0-D3(BJ)": -53.8, "r²SCAN-D4": -60.9, "range": "7.1 kJ/mol, 12% of their mean size", "signs": "agree"}, "entropy_at_298_K_J_mol_K": -134.3, "parting": ["Ti–F 1.77 Å, order 0.91", "H–O 0.97 Å, order 0.95"], "forming": ["Ti–O 2.25 Å, order 0.29", "H–F 2.50 Å, order 0.00"], "charge_on_the_first_reactants_atoms_e": -0.24}]}], "rates": {"°C": [100, 200, 300, 400], "log10_rate_constant_cm3_per_molecule_and_s": {"ωB97M-V": [-16.6, -16.0, -15.6, -15.3], "PW6B95-D3(BJ)": [-16.8, -16.2, -15.8, -15.4], "PBE0-D3(BJ)": [-16.3, -15.8, -15.4, -15.1], "r²SCAN-D4": [-15.2, -14.9, -14.7, -14.5], "CCSD(T)": [-15.5, -15.1, -14.9, -14.7], "range": [1.6, 1.3, 1.1, 0.9]}, "ωB97M-V_log10_chance_per_collision": [-7.3, -6.7, -6.4, -6.1], "ωB97M-V_limited_at_300_°C_by": "a saddle", "ωB97M-V_tunnelling_factor_at_the_highest_saddle": [1.2, 1.1, 1.1, 1.1]}, "run_times": ["search over shapes, conformers and spins, with the learned potential OrbMol-v2, 4 runs (2 to 9 atoms): 12 to 25 s each on 4 vCPUs (AMD EPYC).", "ωB97X-D3(BJ) relaxations and vibrations, and single points in four functionals, in PySCF, 2 runs (5 to 9 atoms): 105 to 276 s each on 8 vCPUs (AMD EPYC).", "ωB97X-D3(BJ) relaxations and vibrations, and single points in four functionals, in PySCF, 2 runs (2 to 6 atoms): 10 to 31 s each on 4 vCPUs (AMD EPYC).", "search for a reaction's path, with the learned potential OrbMol-v2, 2 runs (11 atoms): 227 to 383 s each on 16 vCPUs (AMD EPYC).", "ωB97X-D3(BJ) saddle search and vibrations, and single points in four functionals, in PySCF (11 atoms): 1,172 s on 8 vCPUs (AMD EPYC).", "ωB97X-D3(BJ) relaxation of a complex, its vibrations, and single points in four functionals, in PySCF (11 atoms): 553 s on 8 vCPUs (AMD EPYC).", "CCSD(T) in a triple-zeta basis, and MP2 in that and a quadruple-zeta one, in PySCF, 2 runs (9 to 11 atoms): 806 to 1,541 s each on 16 vCPUs (AMD EPYC).", "CCSD(T) in a triple-zeta basis, and MP2 in that and a quadruple-zeta one, in PySCF (5 atoms): 162 s on 8 vCPUs (AMD EPYC).", "CCSD(T) in a triple-zeta basis, and MP2 in that and a quadruple-zeta one, in PySCF, 2 runs (2 to 6 atoms): 4 to 21 s each on 4 vCPUs (AMD EPYC)."]}